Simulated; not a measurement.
{"material": "P4/nmm BiOBr(001) on Imma SiB₃(110)", "family": "junctions of semiconductors and insulators", "design": {"substrate": "SiB3", "film": "BiOBr", "fit": 1}, "method": "One abrupt interface between two stoichiometric slabs in vacuum, at 0 K, with the film strained to the substrate. Indices are on the axes of each space group's standard setting. Each crystal was relaxed beforehand in r²SCAN+rVV10 in VASP. The learned potential PET-MAD ranked its faces and endings, and with D3 chose the arrangement, and but for magnetic metals and some other magnets set the film's thinning and inner displacements and each slab's far face, which DFT holds as they are. r²SCAN+rVV10 in our DFT code (PAW, 480 eV, dipole correction) relaxed up to 6 Å on each side of the interface, and the same atoms of each slab alone, for up to three pairs of endings. The values are those of the pair with the highest work of separation less the cost of its two cuts, which is the potential's less what the bare slabs gain in DFT. Band edges are those of the unstrained bulk crystals in HSE06, plus any spin–orbit shift, lined up by the atoms' potentials in each slab's middle, and followed to the interface along any field there. The spin–orbit shifts of BiOBr are HSE06's own, on that build. They're how far the whole zone's edges move, against the mean potential, when the coupling is turned on.", "check_against_measurements": {"summary": "The valence offsets were compared with published measurements on 103 pairs, whatever face was measured, and the conduction offsets on 40, many of them derived from measured gaps. They were 0.91 and 0.93 eV off (root mean square). Half of the valence offsets were within 0.38 eV, but 19 missed by over 1 eV, and the worst by 3.9 eV. Sorted afterwards, those with a face that is said to be made neutral by a partly filled plane, or with a warning of a field, did no better than predicting no change, and those with a gap of over 6 eV were about 1.2 eV off. The work and the dipole are unchecked. About a fifth of the library was added after this comparison: most of its magnets, ordered alloys and semimetals, every crystal of over 24 atoms, and those with Pr, Nd or a noble gas.", "properties": {"valence offset": {"bar": "missed, with a mean error in a change of 0.92 eV, against a bar of 0.35 and 1.76 for predicting no change", "least_change_taken_as_resolved": "0.95 eV"}, "conduction offset": {"bar": "missed, with a mean error in a change of 0.70 eV, against a bar of 0.35 and 1.42 for predicting no change", "least_change_taken_as_resolved": "0.95 eV"}}}, "known_limit": "Our DFT code often warns that a k-mesh, which is shifted off Γ, lacks the crystal's symmetry. For 107 bulk crystals with that warning, the HSE06 gaps were within 0.1 eV of VASP's. Its effect on the slabs is untested.", "warnings": ["Only those faces of SiB₃ that have small cells were tried, so it may have one of lower energy.", "Nothing tests how far the two crystals would react in time, or whether this interface could be grown. Other faces, endings or oxygen contents can give very different values."], "caution": "Some of these results are doubtful; see the notes after them.", "substrate": {"formula": "SiB3", "space_group": "Imma", "lattice_lengths_A": [8.352, 12.542, 6.2], "face": "(110)", "cells_in_the_ending": 1, "outer_planes_before_relaxing": "B, SiB₂ at 0.4 Å, B₂ at 1.1 Å, Si₂B₂ at 1.6 Å", "on_the_relaxed_bare_face": "each element's outermost atom lies at a depth of 0.0 Å for B and 0.7 Å for Si", "hse06_gap_eV": 2.15, "r2scan_rvv10_gap_without_spin_orbit_coupling_eV": 1.53, "spin_orbit_coupling_included": false, "bare_ionisation_energy_eV": 5.45, "bare_electron_affinity_eV": 3.31}, "film": {"formula": "BiOBr", "space_group": "P4/nmm", "lattice_lengths_A": [3.926, 3.926, 8.146], "face": "(001)", "cells_in_the_ending": 1, "outer_planes_before_relaxing": "Br, Bi at 1.5 Å, O₂ at 2.8 Å", "on_the_relaxed_bare_face": "each element's outermost atom lies at a depth of 0.0 Å for Br, 1.6 Å for Bi and 2.8 Å for O", "note": "The lattice lengths are the unstrained crystal's, and the bare levels the strained film's.", "hse06_gap_eV": 2.68, "r2scan_rvv10_gap_without_spin_orbit_coupling_eV": 2.52, "spin_orbit_coupling_included": true, "bare_ionisation_energy_eV": 7.85, "bare_electron_affinity_eV": 5.17}, "fit": "6 cells of BiOBr(001) on 2 of SiB₃(110), with [010] along [1-11], in 93.4 Å² and 332 atoms; the film is strained by +4.8% and −3.6% in the plane and −0.2% along its normal", "values": {"valence_offset_eV": -2.25, "conduction_offset_eV": -1.72, "work_of_separation_J_per_m2": 0.76, "shortest_distance_across_A": 2.02, "interface_dipole_eV": 0.15, "alignment": "staggered (type II), with the lower conduction edge in BiOBr and the higher valence edge in SiB₃"}, "standard_errors": {}, "definitions": {"valence_offset_eV": "The film's valence edge less the substrate's.", "conduction_offset_eV": "The film's conduction edge less the substrate's.", "work_of_separation_J_per_m2": "The energy to part the interface into two relaxed slabs, with the film still strained.", "shortest_distance_across_A": "The shortest distance between an atom of the substrate and one of the film.", "interface_dipole_eV": "How far joining raises the film's levels against the substrate's, from where a common vacuum level puts them."}, "search": ["the learned potential PET-MAD, with D3's dispersion, relaxed 32 placings, and has a work of separation of 1.08 J/m² for this one", "SiB₃ ends, before relaxing and in one cell of its face, in B, SiB₂ at 0.4 Å, B₂ at 1.1 Å, Si₂B₂ at 1.6 Å", "BiOBr ends, before relaxing and in one cell of its face, in Br, Bi at 1.5 Å, O₂ at 2.8 Å"], "other_endings": [], "bonding": "shortest distance across 2.02 Å (Br–B, the film's atom first); contacts within 1.17 times their covalent radii and 0.7 Å of both atoms' shortest: Br–B 4.3 per nm² at 2.02–2.05 Å, Bi–B 1.1 per nm² at 2.39 Å, Br–Si 1.1 per nm² at 2.50 Å, Bi–Si 1.1 per nm² at 2.77 Å", "structure": {"cell_A": [[3.1, 7.534, 0.0], [-9.299, 7.534, 0.0], [0.0, 0.0, 61.44]], "symbols": "B B B Si B B Si B B Si B B Si B B B B B B Si B B Si B B Si B B Si B B B B B B Si B B Si B B Si B B Si B B B B B B Si B B Si B B Si B B Si B B B B B B Si B B Si B B Si B B Si B B B B B B Si B B Si B B Si B B Si B B B B B B Si B B Si B B Si B B Si B B B B B B Si B B Si B B Si B B Si B B B B B B Si B B Si B B Si B B Si B B B B B B Si B B Si B B Si B B Si B B B B B B Si B B Si B B Si B B Si B B B B B B Si B B Si B B Si B B Si B B B B B B Si B B Si B B Si B B Si B B B B B B Si B B Si B B Si B B Si B B B Br Bi O O Bi Br Br Bi O O Bi Br Br Bi O O Bi Br Br Bi O O Bi Br Br Bi O O Bi Br Br Bi O O Bi Br Br Bi O O Bi Br Br Bi O O Bi Br Br Bi O O Bi Br Br Bi O O Bi Br Br Bi O O Bi Br Br Bi O O Bi Br Br Bi O O Bi Br Br Bi O O Bi Br Br Bi O O Bi Br Br Bi O O Bi Br Br Bi O O Bi Br Br Bi O O Bi Br", "substrate_atoms": 224, "positions_from_the_learned_potential_A": [[-6.2, 9.46, 6.75], [-5.36, 8.09, 6.97], [-6.98, 8.06, 6.98], [0.01, 3.08, 7.31], [-4.73, 9.58, 7.58], [-7.66, 9.53, 7.61], [-6.58, 12.47, 8.19], [-6.18, 10.51, 8.12], [0.04, 7.03, 8.1], [0.41, 5.08, 8.28], [-4.71, 8.0, 8.56], [-7.59, 7.96, 8.59], [-6.15, 14.57, 9.03], [-5.2, 9.56, 9.31], [-7.15, 9.53, 9.34], [-6.15, 8.05, 9.62], [0.04, 4.18, 10.09], [-0.95, 2.71, 10.4], [0.98, 2.67, 10.42], [-6.19, 12.68, 10.61], [-1.38, 4.28, 11.11], [1.42, 4.22, 11.17], [0.41, 7.19, 11.46], [0.02, 5.19, 11.61], [-0.01, 1.8, 11.63], [2.72, 7.33, 11.74], [-4.52, 10.31, 12.1], [-7.91, 10.25, 12.14], [-6.22, 9.41, 12.7], [-0.96, 4.32, 12.83], [0.96, 4.29, 12.85], [-0.02, 2.83, 13.18], [-6.22, 14.01, 13.54], [-5.24, 12.55, 13.87], [-7.16, 12.52, 13.89], [-0.02, 7.42, 14.02], [-1.71, 6.59, 14.58], [1.68, 6.53, 14.62], [-0.39, 1.96, 14.97], [3.08, 7.5, 15.09], [-6.18, 11.65, 15.11], [-5.81, 9.66, 15.23], [-1.68, 5.09, 15.58], [1.71, 5.03, 15.62], [0.02, 4.2, 16.17], [-2.14, 6.64, 16.31], [2.14, 6.6, 16.33], [-6.18, 12.68, 16.65], [-6.18, 8.79, 17.02], [-0.96, 7.33, 17.35], [0.96, 7.3, 17.37], [0.02, 2.2, 17.5], [-7.59, 8.9, 18.06], [-4.78, 8.85, 18.09], [-5.81, 11.81, 18.45], [-6.18, 9.81, 18.56], [-0.02, 6.43, 18.59], [-0.39, 4.44, 18.7], [-1.42, 7.4, 19.06], [1.39, 7.35, 19.09], [-6.22, 14.04, 19.65], [-7.16, 8.95, 19.78], [-5.24, 8.92, 19.8], [-0.02, 7.46, 20.13], [-0.02, 3.57, 20.5], [-8.34, 9.64, 20.82], [-4.06, 9.61, 20.84], [-6.22, 12.05, 20.98], [1.39, 3.68, 21.53], [-1.42, 3.63, 21.57], [-0.39, 6.59, 21.92], [-0.02, 4.6, 22.04], [0.02, 1.21, 22.06], [-2.71, 6.76, 22.18], [-7.88, 9.72, 22.53], [-4.49, 9.66, 22.57], [-6.18, 8.82, 23.13], [0.96, 3.73, 23.26], [-0.96, 3.7, 23.28], [0.02, 2.24, 23.61], [-6.18, 13.42, 23.97], [-7.16, 11.96, 24.3], [-5.24, 11.93, 24.32], [0.02, 6.83, 24.45], [1.71, 6.0, 25.01], [-1.68, 5.93, 25.05], [0.36, 1.39, 25.41], [-6.2, 14.45, 25.53], [-6.23, 11.07, 25.53], [-6.63, 9.08, 25.66], [1.67, 4.5, 25.99], [-1.72, 4.42, 26.04], [-0.01, 3.54, 26.56], [2.12, 6.04, 26.77], [-2.14, 5.98, 26.77], [-6.24, 12.04, 27.06], [-6.3, 8.21, 27.48], [0.96, 6.73, 27.9], [-0.97, 6.67, 27.85], [-0.04, 1.7, 28.26], [-4.83, 8.29, 28.41], [-7.65, 8.24, 28.66], [-6.53, 11.22, 28.88], [-6.21, 9.22, 29.01], [-0.01, 5.8, 29.11], [0.45, 3.83, 28.97], [1.43, 6.77, 29.65], [-1.48, 6.69, 29.58], [-6.16, 13.23, 30.05], [-5.23, 8.23, 30.08], [-6.95, 8.2, 30.29], [-0.06, 6.77, 30.59], [0.0, 9.46, 6.75], [0.84, 8.09, 6.97], [-0.78, 8.06, 6.98], [-3.09, 10.61, 7.31], [-1.63, 2.04, 7.58], [-1.46, 9.53, 7.61], [-3.48, 4.94, 8.19], [-3.08, 2.97, 8.12], [-6.16, 7.03, 8.1], [-5.79, 5.08, 8.28], [1.49, 8.0, 8.56], [-1.39, 7.96, 8.59], [-3.05, 7.03, 9.03], [-2.1, 2.02, 9.31], [-0.95, 9.53, 9.34], [0.05, 8.05, 9.62], [-3.06, 11.72, 10.09], [-4.05, 10.24, 10.4], [-2.12, 10.2, 10.42], [-3.09, 5.14, 10.61], [-4.48, 11.81, 11.11], [-4.78, 4.22, 11.17], [-5.79, 7.19, 11.46], [-6.18, 5.19, 11.61], [-3.11, 9.33, 11.63], [-3.48, 7.33, 11.74], [-1.42, 2.77, 12.1], [-1.71, 10.25, 12.14], [-0.02, 9.41, 12.7], [-4.06, 11.86, 12.83], [-5.24, 4.29, 12.85], [-3.12, 10.37, 13.18], [-3.12, 6.47, 13.54], [-2.14, 5.02, 13.87], [-4.06, 4.98, 13.89], [-6.22, 7.42, 14.02], [-7.91, 6.59, 14.58], [-4.52, 6.53, 14.62], [-3.49, 9.49, 14.97], [-3.12, 7.5, 15.09], [-3.08, 4.12, 15.11], [0.39, 9.66, 15.23], [-4.78, 12.62, 15.58], [-4.49, 5.03, 15.62], [-3.08, 11.73, 16.17], [-5.24, 14.17, 16.31], [-4.06, 6.6, 16.33], [-3.08, 5.15, 16.65], [0.02, 8.79, 17.02], [-7.16, 7.33, 17.35], [-5.24, 7.3, 17.37], [-3.08, 9.74, 17.5], [-1.39, 8.9, 18.06], [1.42, 8.85, 18.09], [-2.71, 4.27, 18.45], [0.02, 9.81, 18.56], [-6.22, 6.43, 18.59], [-3.49, 11.98, 18.7], [-7.62, 7.4, 19.06], [-4.81, 7.35, 19.09], [-3.12, 6.51, 19.65], [-0.96, 8.95, 19.78], [0.96, 8.92, 19.8], [-6.22, 7.46, 20.13], [-3.12, 11.1, 20.5], [-2.14, 9.64, 20.82], [-0.96, 2.08, 20.84], [-3.12, 4.52, 20.98], [-1.71, 11.22, 21.53], [-4.52, 11.16, 21.57], [-6.59, 6.59, 21.92], [-3.12, 12.13, 22.04], [-3.08, 8.75, 22.06], [-5.81, 14.29, 22.18], [-1.68, 9.72, 22.53], [-1.39, 2.13, 22.57], [0.02, 8.82, 23.13], [-2.14, 11.27, 23.26], [-4.06, 11.23, 23.28], [-3.08, 9.78, 23.61], [-3.08, 5.88, 23.97], [-4.06, 4.43, 24.3], [-2.14, 4.39, 24.32], [-6.18, 6.83, 24.45], [-4.49, 6.0, 25.01], [-4.79, 13.48, 25.06], [-2.7, 8.9, 25.4], [-3.08, 6.9, 25.52], [-3.12, 3.52, 25.53], [-0.38, 9.05, 25.7], [-4.52, 4.49, 25.97], [-4.83, 11.98, 26.03], [-3.11, 11.11, 26.49], [-4.08, 6.03, 26.71], [-5.27, 13.54, 26.78], [-3.14, 4.51, 27.06], [-0.02, 8.19, 27.55], [-5.3, 6.73, 27.7], [-7.21, 6.7, 27.85], [-3.14, 9.21, 28.02], [1.37, 8.29, 28.66], [-1.48, 8.22, 28.58], [-3.46, 3.69, 28.9], [-0.09, 9.22, 29.08], [-6.17, 5.8, 28.99], [-2.67, 11.35, 28.88], [-4.72, 6.76, 29.32], [-7.57, 6.69, 29.62], [-3.16, 5.73, 30.04], [0.76, 8.31, 30.34], [-0.92, 8.18, 30.16], [-6.03, 6.72, 30.48], [-2.51, 4.8, 54.69], [0.05, 6.04, 53.11], [-0.72, 4.17, 51.91], [-1.75, 6.68, 51.84], [-2.53, 4.8, 50.64], [0.06, 6.05, 49.1], [-2.52, 4.8, 46.55], [0.06, 6.05, 45.0], [-0.71, 4.17, 43.79], [-1.75, 6.68, 43.73], [-2.52, 4.8, 42.52], [0.06, 6.05, 40.97], [-2.52, 4.8, 38.41], [0.04, 6.05, 37.0], [-0.71, 4.18, 35.73], [-1.69, 6.69, 35.56], [-2.58, 4.79, 34.58], [-0.14, 5.98, 32.48], [-0.96, 8.57, 54.69], [-1.5, 2.28, 53.11], [0.83, 7.94, 51.91], [-3.3, 2.91, 51.84], [-0.98, 8.57, 50.64], [-1.49, 2.28, 49.1], [-0.97, 8.56, 46.55], [-1.49, 2.29, 45.0], [0.84, 7.93, 43.79], [-3.3, 2.91, 43.73], [-0.97, 8.56, 42.52], [-1.49, 2.28, 40.97], [-0.97, 8.56, 38.41], [-1.48, 2.27, 36.99], [0.86, 7.92, 35.7], [-3.23, 2.86, 35.58], [-0.92, 8.57, 34.52], [-1.67, 1.84, 31.95], [-4.58, 9.82, 54.69], [-2.01, 11.07, 53.11], [-2.78, 9.19, 51.91], [-3.82, 11.7, 51.84], [-4.59, 9.82, 50.64], [-2.01, 11.07, 49.1], [-4.59, 9.82, 46.55], [-2.01, 11.08, 45.0], [-2.78, 9.19, 43.79], [-3.82, 11.7, 43.73], [-4.59, 9.82, 42.52], [-2.01, 11.07, 40.97], [-4.59, 9.82, 38.41], [-2.08, 11.22, 36.86], [-2.72, 9.18, 35.6], [-3.95, 11.58, 35.71], [-4.59, 9.87, 34.55], [-2.0, 11.06, 32.86], [-6.13, 6.06, 54.69], [-3.56, 7.3, 53.11], [-4.33, 5.43, 51.91], [-5.37, 7.93, 51.84], [-6.14, 6.05, 50.64], [-3.56, 7.31, 49.1], [-6.14, 6.05, 46.55], [-3.56, 7.31, 45.0], [-4.33, 5.42, 43.79], [-5.36, 7.93, 43.73], [-6.14, 6.05, 42.52], [-3.56, 7.31, 40.97], [-6.14, 6.05, 38.41], [-3.6, 7.33, 36.89], [-4.2, 5.42, 35.78], [-5.26, 8.1, 35.65], [-4.64, 6.22, 32.33], [-3.99, 9.07, 31.39], [1.1, 3.55, 54.69], [-5.63, 12.32, 53.11], [-6.4, 10.45, 51.91], [1.87, 5.42, 51.84], [1.09, 3.54, 50.64], [-5.62, 12.33, 49.1], [1.1, 3.54, 46.55], [-5.62, 12.33, 45.0], [-6.4, 10.45, 43.79], [1.87, 5.42, 43.73], [1.09, 3.54, 42.52], [-5.62, 12.33, 40.97], [1.1, 3.54, 38.41], [-5.61, 12.37, 36.91], [-6.51, 10.46, 35.59], [1.79, 5.42, 35.53], [1.04, 3.58, 34.5], [-5.82, 12.59, 32.35], [2.65, 7.31, 54.69], [-7.18, 8.56, 53.11], [-7.95, 6.68, 51.91], [0.32, 1.66, 51.84], [2.64, 7.31, 50.64], [-7.17, 8.56, 49.1], [2.65, 7.31, 46.55], [-7.17, 8.56, 45.0], [-7.95, 6.68, 43.79], [0.32, 1.66, 43.73], [2.64, 7.31, 42.52], [-7.17, 8.56, 40.97], [2.65, 7.31, 38.41], [-7.14, 8.43, 36.79], [-8.12, 6.68, 35.73], [0.28, 1.69, 35.5], [2.67, 7.27, 34.48], [-7.58, 9.0, 32.03]], "relaxed_positions_A": [[-6.2, 9.46, 6.75], [-5.36, 8.09, 6.97], [-6.98, 8.06, 6.98], [0.01, 3.08, 7.31], [-4.73, 9.58, 7.58], [-7.66, 9.53, 7.61], [-6.58, 12.47, 8.19], [-6.18, 10.51, 8.12], [0.04, 7.03, 8.1], [0.41, 5.08, 8.28], [-4.71, 8.0, 8.56], [-7.59, 7.96, 8.59], [-6.15, 14.57, 9.03], [-5.2, 9.56, 9.31], [-7.15, 9.53, 9.34], [-6.15, 8.05, 9.62], [0.04, 4.18, 10.09], [-0.95, 2.71, 10.4], [0.98, 2.67, 10.42], [-6.19, 12.68, 10.61], [-1.38, 4.28, 11.11], [1.42, 4.22, 11.17], [0.41, 7.19, 11.46], [0.02, 5.19, 11.61], [-0.01, 1.8, 11.63], [2.72, 7.33, 11.74], [-4.52, 10.31, 12.1], [-7.91, 10.25, 12.14], [-6.22, 9.41, 12.7], [-0.96, 4.32, 12.83], [0.96, 4.29, 12.85], [-0.02, 2.83, 13.18], [-6.22, 14.01, 13.54], [-5.24, 12.55, 13.87], [-7.16, 12.52, 13.89], [-0.02, 7.42, 14.02], [-1.71, 6.59, 14.58], [1.68, 6.53, 14.62], [-0.39, 1.96, 14.97], [3.08, 7.5, 15.09], [-6.18, 11.65, 15.11], [-5.81, 9.66, 15.23], [-1.68, 5.09, 15.58], [1.71, 5.03, 15.62], [0.02, 4.2, 16.17], [-2.14, 6.64, 16.31], [2.14, 6.6, 16.33], [-6.18, 12.68, 16.65], [-6.18, 8.79, 17.02], [-0.96, 7.33, 17.35], [0.96, 7.3, 17.37], [0.02, 2.2, 17.5], [-7.59, 8.9, 18.06], [-4.78, 8.85, 18.09], [-5.81, 11.81, 18.45], [-6.18, 9.81, 18.56], [-0.02, 6.43, 18.59], [-0.39, 4.44, 18.7], [-1.42, 7.4, 19.06], [1.39, 7.35, 19.09], [-6.22, 14.04, 19.65], [-7.16, 8.95, 19.78], [-5.24, 8.92, 19.8], [-0.02, 7.46, 20.13], [-0.02, 3.57, 20.5], [-8.34, 9.64, 20.82], [-4.06, 9.61, 20.84], [-6.22, 12.05, 20.98], [1.39, 3.68, 21.53], [-1.42, 3.63, 21.57], [-0.39, 6.59, 21.92], [-0.02, 4.6, 22.04], [0.02, 1.21, 22.06], [-2.71, 6.76, 22.18], [-7.88, 9.72, 22.53], [-4.49, 9.66, 22.57], [-6.18, 8.82, 23.13], [0.96, 3.73, 23.26], [-0.96, 3.7, 23.28], [0.02, 2.24, 23.61], [-6.18, 13.42, 23.97], [-7.16, 11.96, 24.3], [-5.24, 11.93, 24.32], [0.02, 6.83, 24.45], [1.71, 6.0, 25.01], [-1.68, 5.94, 25.06], [0.33, 1.4, 25.42], [-6.2, 14.46, 25.54], [-6.23, 11.06, 25.54], [-6.66, 9.08, 25.68], [1.66, 4.49, 25.99], [-1.71, 4.42, 26.06], [-0.01, 3.55, 26.61], [2.12, 6.04, 26.76], [-2.15, 5.99, 26.77], [-6.24, 12.05, 27.07], [-6.3, 8.21, 27.49], [0.96, 6.73, 27.91], [-1.0, 6.68, 27.87], [-0.04, 1.72, 28.31], [-4.82, 8.28, 28.42], [-7.65, 8.24, 28.69], [-6.54, 11.22, 28.89], [-6.19, 9.22, 29.04], [-0.01, 5.78, 29.1], [0.41, 3.81, 29.07], [1.44, 6.77, 29.66], [-1.49, 6.69, 29.6], [-6.15, 13.22, 30.04], [-5.22, 8.23, 30.09], [-6.93, 8.21, 30.32], [-0.05, 6.75, 30.59], [0.0, 9.46, 6.75], [0.84, 8.09, 6.97], [-0.78, 8.06, 6.98], [-3.09, 10.61, 7.31], [-1.63, 2.04, 7.58], [-1.46, 9.53, 7.61], [-3.48, 4.94, 8.19], [-3.08, 2.97, 8.12], [-6.16, 7.03, 8.1], [-5.79, 5.08, 8.28], [1.49, 8.0, 8.56], [-1.39, 7.96, 8.59], [-3.05, 7.03, 9.03], [-2.1, 2.02, 9.31], [-0.95, 9.53, 9.34], [0.05, 8.05, 9.62], [-3.06, 11.72, 10.09], [-4.05, 10.24, 10.4], [-2.12, 10.2, 10.42], [-3.09, 5.14, 10.61], [-4.48, 11.81, 11.11], [-4.78, 4.22, 11.17], [-5.79, 7.19, 11.46], [-6.18, 5.19, 11.61], [-3.11, 9.33, 11.63], [-3.48, 7.33, 11.74], [-1.42, 2.77, 12.1], [-1.71, 10.25, 12.14], [-0.02, 9.41, 12.7], [-4.06, 11.86, 12.83], [-5.24, 4.29, 12.85], [-3.12, 10.37, 13.18], [-3.12, 6.47, 13.54], [-2.14, 5.02, 13.87], [-4.06, 4.98, 13.89], [-6.22, 7.42, 14.02], [-7.91, 6.59, 14.58], [-4.52, 6.53, 14.62], [-3.49, 9.49, 14.97], [-3.12, 7.5, 15.09], [-3.08, 4.12, 15.11], [0.39, 9.66, 15.23], [-4.78, 12.62, 15.58], [-4.49, 5.03, 15.62], [-3.08, 11.73, 16.17], [-5.24, 14.17, 16.31], [-4.06, 6.6, 16.33], [-3.08, 5.15, 16.65], [0.02, 8.79, 17.02], [-7.16, 7.33, 17.35], [-5.24, 7.3, 17.37], [-3.08, 9.74, 17.5], [-1.39, 8.9, 18.06], [1.42, 8.85, 18.09], [-2.71, 4.27, 18.45], [0.02, 9.81, 18.56], [-6.22, 6.43, 18.59], [-3.49, 11.98, 18.7], [-7.62, 7.4, 19.06], [-4.81, 7.35, 19.09], [-3.12, 6.51, 19.65], [-0.96, 8.95, 19.78], [0.96, 8.92, 19.8], [-6.22, 7.46, 20.13], [-3.12, 11.1, 20.5], [-2.14, 9.64, 20.82], [-0.96, 2.08, 20.84], [-3.12, 4.52, 20.98], [-1.71, 11.22, 21.53], [-4.52, 11.16, 21.57], [-6.59, 6.59, 21.92], [-3.12, 12.13, 22.04], [-3.08, 8.75, 22.06], [-5.81, 14.29, 22.18], [-1.68, 9.72, 22.53], [-1.39, 2.13, 22.57], [0.02, 8.82, 23.13], [-2.14, 11.27, 23.26], [-4.06, 11.23, 23.28], [-3.08, 9.78, 23.61], [-3.08, 5.88, 23.97], [-4.06, 4.43, 24.3], [-2.14, 4.39, 24.32], [-6.18, 6.83, 24.45], [-4.49, 6.0, 25.01], [-4.79, 13.49, 25.07], [-2.72, 8.92, 25.41], [-3.09, 6.91, 25.53], [-3.12, 3.52, 25.53], [-0.39, 9.06, 25.71], [-4.52, 4.49, 25.97], [-4.82, 11.98, 26.05], [-3.1, 11.15, 26.56], [-4.09, 6.03, 26.71], [-5.28, 13.54, 26.79], [-3.14, 4.51, 27.07], [-0.03, 8.2, 27.55], [-5.3, 6.73, 27.71], [-7.22, 6.7, 27.87], [-3.15, 9.23, 28.03], [1.37, 8.3, 28.67], [-1.49, 8.23, 28.58], [-3.52, 3.7, 28.9], [-0.08, 9.24, 29.08], [-6.18, 5.78, 28.99], [-2.76, 11.3, 29.02], [-4.71, 6.74, 29.33], [-7.57, 6.7, 29.65], [-3.17, 5.7, 30.08], [0.78, 8.31, 30.35], [-0.9, 8.17, 30.15], [-6.02, 6.72, 30.48], [-2.54, 4.78, 54.7], [0.03, 6.03, 53.12], [-0.74, 4.15, 51.92], [-1.78, 6.66, 51.85], [-2.55, 4.78, 50.64], [0.04, 6.03, 49.11], [-2.54, 4.78, 46.55], [0.04, 6.03, 45.01], [-0.74, 4.15, 43.8], [-1.77, 6.66, 43.74], [-2.55, 4.78, 42.52], [0.04, 6.03, 40.98], [-2.54, 4.78, 38.42], [0.02, 6.04, 36.93], [-0.72, 4.16, 35.7], [-1.72, 6.67, 35.53], [-2.64, 4.8, 34.5], [-0.14, 5.99, 32.49], [-0.99, 8.55, 54.7], [-1.52, 2.26, 53.12], [0.81, 7.92, 51.92], [-3.33, 2.89, 51.85], [-1.0, 8.55, 50.64], [-1.51, 2.26, 49.11], [-0.99, 8.54, 46.55], [-1.51, 2.27, 45.01], [0.81, 7.92, 43.8], [-3.32, 2.89, 43.74], [-1.0, 8.55, 42.52], [-1.51, 2.26, 40.98], [-0.99, 8.54, 38.42], [-1.48, 2.27, 36.92], [0.84, 7.91, 35.67], [-3.25, 2.84, 35.56], [-0.93, 8.57, 34.47], [-1.68, 1.82, 32.0], [-4.61, 9.81, 54.7], [-2.04, 11.05, 53.12], [-2.81, 9.17, 51.92], [-3.84, 11.68, 51.85], [-4.62, 9.8, 50.64], [-2.03, 11.05, 49.11], [-4.61, 9.8, 46.55], [-2.03, 11.06, 45.01], [-2.81, 9.17, 43.8], [-3.84, 11.68, 43.74], [-4.62, 9.8, 42.52], [-2.03, 11.05, 40.98], [-4.61, 9.8, 38.42], [-2.08, 11.2, 36.82], [-2.74, 9.15, 35.58], [-3.96, 11.56, 35.7], [-4.61, 9.86, 34.5], [-1.96, 11.04, 32.9], [-6.16, 6.04, 54.7], [-3.59, 7.28, 53.12], [-4.36, 5.41, 51.92], [-5.39, 7.92, 51.85], [-6.17, 6.04, 50.64], [-3.58, 7.29, 49.11], [-6.16, 6.03, 46.55], [-3.58, 7.29, 45.01], [-4.36, 5.4, 43.8], [-5.39, 7.92, 43.74], [-6.16, 6.03, 42.52], [-3.58, 7.29, 40.98], [-6.16, 6.03, 38.42], [-3.6, 7.33, 36.85], [-4.2, 5.39, 35.79], [-5.28, 8.1, 35.64], [-4.61, 6.28, 32.37], [-3.9, 9.02, 31.4], [1.08, 3.53, 54.7], [-5.65, 12.3, 53.12], [-6.42, 10.43, 51.92], [1.84, 5.4, 51.85], [1.06, 3.52, 50.64], [-5.65, 12.31, 49.11], [1.07, 3.52, 46.55], [-5.65, 12.31, 45.01], [-6.42, 10.43, 43.8], [1.84, 5.4, 43.74], [1.07, 3.52, 42.52], [-5.65, 12.31, 40.98], [1.07, 3.52, 38.42], [-5.63, 12.36, 36.87], [-6.53, 10.46, 35.57], [1.78, 5.41, 35.51], [1.03, 3.57, 34.45], [-5.8, 12.55, 32.42], [2.63, 7.29, 54.7], [-7.2, 8.54, 53.12], [-7.97, 6.66, 51.92], [0.29, 1.64, 51.85], [2.61, 7.29, 50.64], [-7.2, 8.54, 49.11], [2.62, 7.29, 46.55], [-7.2, 8.55, 45.01], [-7.97, 6.66, 43.8], [0.29, 1.64, 43.74], [2.62, 7.29, 42.52], [-7.2, 8.54, 40.98], [2.62, 7.29, 38.42], [-7.16, 8.43, 36.76], [-8.13, 6.67, 35.71], [0.27, 1.68, 35.46], [2.67, 7.25, 34.43], [-7.54, 8.95, 32.13]], "largest_force_eV_per_A": 0.069}, "notes_on_the_results": {"warnings": ["The slab of SiB₃ carries a field, by which its levels are put 0.13 eV higher at the interface than in its middle. The values are less sure for that.", "Alone, the slab of SiB₃ has states deep in its gap, as a face that isn't fully reconstructed does. Its bare levels, the dipole and the work may therefore be far from a real surface's, and so may the line-up where the crystals hardly bond.", "The joined cell has rearranged, moving an atom of Bi in BiOBr by 2.6 Å, and another search could end elsewhere.", "The crystals have begun to react or mix, and the values include that. These atoms have lost at least half of their shortest bonds to their own crystal, and are bonded to the other: 1 Bi of BiOBr (from O to B) and 1 Br of BiOBr (from Bi to B).", "The comparison with measurements had no search of the whole zone, and took every spin–orbit shift from r²SCAN, so it doesn't test how the edges of SiB₃ and BiOBr are found here."]}, "run_times": ["structure search with the learned potential PET-MAD and D3 (332 atoms): 1,126 s on 16 vCPUs (AMD EPYC).", "r²SCAN+rVV10 potentials and edges of a bulk crystal in our DFT code, 2 runs (6 to 32 atoms): 6 to 14 s each on 16 vCPUs (AMD EPYC).", "HSE06 band edges of a bulk crystal in our DFT code, 2 runs (6 to 32 atoms): 8 to 16 s each on 16 vCPUs (AMD EPYC, Intel Xeon).", "r²SCAN+rVV10 relaxation of a slab in our DFT code, 3 runs (108 to 332 atoms): 67 to 1,233 s each on 16 vCPUs (AMD EPYC, Intel Xeon).", "r²SCAN+rVV10 single point of a slab in our DFT code, 3 runs (108 to 332 atoms): 75 to 663 s each on 16 vCPUs (AMD EPYC, Intel Xeon).", "HSE06 band edges of SiB₃, at listed points and over the zone, in our DFT code (32 atoms): 24 s on 16 vCPUs (AMD EPYC).", "HSE06 band edges of BiOBr, at listed points and over the zone, in our DFT code (6 atoms): 13 s on 16 vCPUs (AMD EPYC).", "HSE06 band edges of BiOBr over the zone, without and with spin–orbit coupling, each started from r²SCAN, in our DFT code (6 atoms): 175 s on 16 vCPUs (Intel Xeon)."]}